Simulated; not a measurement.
{"formula": "MnAu4Al", "space_group": "C2/m", "property": "Bader charges", "method": {"name": "r²SCAN, with Bader's analysis of the density", "program": "our DFT code", "known_error": "In our tests on over 100 crystals, our DFT code's and VASP's mean charges of an element differed by 0.01 e in the median, and by about 0.3 e at most, in perchlorates, where our DFT code's match a calculation with all the electrons."}, "notes": ["Sites are numbered by element in the order of the structure's list, and are given only where an element's atoms differ by 0.05 e or more.", "A Bader charge is not an oxidation state: in a salt it's usually smaller, and in an alloy it also counts how the atoms share the space.", "Our own script averages the atoms' charges, and gives any maximum of the density on a bond between two like atoms of a non-metal or metalloid to those atoms.", "Electrons between the atoms, as in an electride, count as an atom's unless the density has a maximum there.", "The values leave out spin–orbit coupling.", "The remaining notes are on the crystal's structure and ground state.", "A non-collinear magnetic order, of which none was calculated, may be lower.", "r²SCAN can give a metal moments that are too large, or that the real one lacks, and can choose the wrong order."], "structure": {"cell": {"a": 9.485, "b": 3.372, "c": 6.661, "beta": 110.95}, "sites": [["Mn", "2a", 0, 0, 0], ["Au", "4i", 0.3354, 0, 0.1761], ["Au", "4i", 0.3487, 0, 0.6644], ["Al", "2c", 0, 0, 0.5]], "relaxed_in": "r²SCAN", "starting_structure": "a guess, made by putting other elements into another crystal's structure, and relaxing or resizing it with learned potentials"}, "values": {"mean_charges_e": {"Mn": 1.06, "Au": -0.75, "Al": 1.94}, "charges_of_unlike_sites_e": {"Au1": -0.71, "Au2": -0.79}, "mean_basin_volumes_Å3": {"Mn": 10.9, "Au": 20.5, "Al": 6.5}}, "ground_state": {"method": "r²SCAN", "program": "our DFT code", "energy_above_hull_meV_per_atom": 0, "magnetic_order": "antiferromagnetic"}, "run_times": {"this_property": ["Our DFT code, r²SCAN single point with Bader charges (12 atoms, 480 k-points, spin-polarised): 46 s on 16 vCPUs (AMD EPYC)."]}}